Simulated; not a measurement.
{"property": "binding of a point defect to a dislocation", "host": "Nb", "host_structure": "bcc", "dislocation": "1/2⟨111⟩ edge dislocation", "burgers_vector": "1/2⟨111⟩, 2.83 Å long", "line": "⟨112⟩", "glide_plane": "{110}", "defect": "Ir in place of Nb", "series": ["Substitutes for Nb, and its vacancy, at the 1/2⟨111⟩ edge dislocation in Nb, by defect", "Ir in place of Nb at the dislocations of Nb, by dislocation", "Substitutional Ir at the 1/2⟨111⟩ edge dislocation in bcc elements, by host"], "definition": "The defect's energy in the perfect crystal less that at its best place found at the core, each over the same cell without it, so that a positive value means attraction. The defect is defined by the atoms added and removed, and may take any shape.", "cell": "A periodic cell of 414 atoms, 8.0 Å long along the line, has two straight dislocations of opposite sign. Each lies 20 Å from the nearest other, and the cell was strained to cancel its mean normal stresses across the line, which leaves shear stresses of up to 0.2 GPa. One dislocation takes the defect.", "method": "Plane-wave PAW DFT in our DFT code, at 0 K, with no vibrations or spin–orbit coupling. Every run has a cutoff of 330 eV (the middle of its fade, and below the program's default for many elements) and Gaussian smearing of 0.25 eV. PBEsol relaxed the structures, at its own lattice. The values in r²SCAN and RPBE are single points on those, scaled to each one's own volume. Each supercell's energy follows our DFT code's search for lower electronic states, magnetic ones included. The reference is a perfect supercell of 216 atoms with the same length along the line. Forces are under 0.02 eV/Å, with the atoms over 11 Å across the line from the defect held, on a 1×1×2 k-mesh that is shifted by a quarter step. Half-shifted meshes of 2×2×8 and 3×3×8 in the two cells, run from the same moments with no new search, change PBEsol's binding by +0.01 eV, which is added to each method's value. They also decide between places within 0.08 eV.", "search": "At the core the learned potential PET-MAD made 47 relaxations, from unlike sites and from random leaps. DFT relaxed 6 structures: the lowest of those and some sites picked for their strain or bonding. The perfect crystal was searched likewise, with 1 in DFT.", "known_errors": "This kind of calculation narrowly missed its check against measurements. r²SCAN gave 9 of 13 bindings within a factor of 1.5 (median error 18%), while H in Al, N in Fe, O in Ta and Ag in Al were 36 to 70% too weak. Differences between like cases had 13 of 16 signs right, but a median error of 53%, where 50% was allowed. That covers only the hosts Al, Fe, Ni, Cu, Ag, Ta and W. In a test with embedded-atom potentials, this cell bound a vacancy 8% more strongly in W and 2% more strongly in Fe than a cell over twice as wide. In 5 DFT repeats, a line at least half as long again changed the binding by 0.015 eV (3%) on average. In 11 random cases, a search twice as wide and from another seed changed none by over 0.03 eV (3%). On nine bindings in Al, Cu, Mo and W, eight of them in smaller cells, r²SCAN in VASP differed by 0.012 eV (2%) on average, and by at most 0.035 eV (9%). On 27 in Al, Nb and Ta it differed by 0.029 eV (4%) on average, and most for Fe, whose moments differed too: by 0.12 eV (14%) in Ta, and by 0.23 eV in Nb, where our DFT code found no binding. In 58 tests of r²SCAN, PBEsol and RPBE on small cells, these settings gave forces within 0.5% of those at 600 eV with the default cores.", "binding_energy_eV": {"PBEsol": 0.04, "r²SCAN": 0.04, "RPBE": 0.07}, "agreement": "All find attraction. They span 0.03 eV, or 60% of their mean size.", "by_place": {"about": "PBEsol's binding at each unlike place that it relaxed, on the relaxations' mesh, plus the finer meshes' change of the best place's binding. So the other rows can be 0.1 eV off.", "columns": ["x from the core's middle (Å)", "y", "the clean site's volume (% over the crystal's)", "nearest atoms", "binding (eV)"], "rows": [[-0.1, -0.8, -3.1, "12 Nb at 2.53–3.13 Å", 0.04], [0.8, -0.8, -3.5, "12 Nb at 2.53–3.15 Å", 0.03], [-1.0, -0.8, -3.5, "12 Nb at 2.53–3.16 Å", 0.01], [13.4, 0.0, 0.1, "14 Nb at 2.79–3.27 Å", -0.04, "between the dislocations"], [-1.9, -0.8, -3.3, "11 Nb at 2.53–3.13 Å", -0.04], [0.4, 1.9, 12.2, "10 Nb at 2.64–3.24 Å", -0.74]]}, "structures_in_PBEsol": {"about": "Of the main states. Atoms are given in Å from the guest, with z along the line, and at the core y normal to {110}. The crystal's nearest neighbours are 2.83 Å apart. A Löwdin charge depends on its basis, and suits only a comparison of the two places.", "clean_core": {"atoms_unlike_the_crystal's_by_common_neighbour_analysis_in_8.02_ang_of_line": {"other": 13}}, "at_the_core": {"ang_from_the_core's_middle": 0.9, "side": "the extra half-plane's (compressed)", "clean_site's_Voronoi_volume_percent_over_the_crystal's": -3.1, "nearest_atoms": "12 Nb at 2.53–3.13 Å", "ang_off_its_site": 0.18, "host_atoms_that_moved_over_0.3_bonds": 0, "Lowdin_charge_e": 0.28, "moment_added_to_the_cell_muB": 0.0, "atoms": ["Ir 0.00 0.00 0.00", "Nb 2.51 0.31 0.08", "Nb -2.51 0.34 -0.07", "Nb -0.90 -2.19 1.33", "Nb 0.89 -2.19 -1.33", "Nb 0.83 0.14 2.72", "Nb -0.83 0.14 -2.72", "Nb 0.48 2.55 1.32", "Nb -0.53 2.56 -1.32", "Nb 1.69 0.23 -2.53", "Nb -1.69 0.24 2.54", "Nb -1.83 -2.17 -1.32", "Nb 1.82 -2.18 1.33", "Nb 2.73 2.75 -1.29", "Nb -2.75 2.77 1.30"]}, "in_the_perfect_crystal": {"nearest_atoms": "14 Nb at 2.79–3.25 Å", "ang_off_its_site": 0.0, "host_atoms_that_moved_over_0.3_bonds": 0, "Lowdin_charge_e": 0.27, "moment_added_to_the_cell_muB": 0.0, "atoms": ["Ir 0.00 0.00 0.00", "Nb 0.93 -2.28 -1.32", "Nb -0.93 2.28 1.32", "Nb -0.93 -2.28 1.32", "Nb 2.80 0.00 0.01", "Nb -2.80 0.00 0.00", "Nb 0.94 2.28 -1.32", "Nb -0.93 0.00 -2.66", "Nb 0.93 0.00 2.66", "Nb 1.88 0.00 -2.65", "Nb -1.88 0.00 2.65", "Nb -1.87 2.30 -1.34", "Nb -1.88 -2.30 -1.34", "Nb 1.88 -2.30 1.34", "Nb 1.88 2.30 1.33"]}}, "run_times": ["PBEsol relaxation of the host alone in the dipole's cell, with a search for lower electronic states, in our DFT code (414 atoms): 116 s on one H200.", "a search of a defect's sites and shapes, with the learned potential PET-MAD, 2 runs (216 to 414 atoms): 67 to 169 s each on 16 vCPUs (AMD EPYC, Intel Xeon).", "PBEsol relaxation of the defect in the dipole's cell, with a search for lower electronic states, in our DFT code, 6 runs (414 atoms): 83 to 97 s each on one H100.", "PBEsol single point of the host alone in the dipole's cell, on a finer mesh, in our DFT code (414 atoms): 38 s on one H200.", "PBEsol single point of the defect in the dipole's cell, on a finer mesh, in our DFT code, 3 runs (414 atoms): 34 to 35 s each on one H100.", "r²SCAN single point of the defect in the dipole's cell, with a search for lower electronic states, in our DFT code (414 atoms): 156 s on one H100.", "r²SCAN single point of the host alone in the dipole's cell, with a search for lower electronic states, in our DFT code (414 atoms): 129 s on one H200.", "RPBE single point of the defect in the dipole's cell, with a search for lower electronic states, in our DFT code (414 atoms): 71 s on one H100.", "RPBE single point of the host alone in the dipole's cell, with a search for lower electronic states, in our DFT code (414 atoms): 71 s on one H200.", "PBEsol relaxation of the host alone in the perfect supercell, with a search for lower electronic states, in our DFT code (216 atoms): 700 s on 16 vCPUs (AMD EPYC).", "PBEsol relaxation of the defect in the perfect supercell, with a search for lower electronic states, in our DFT code (216 atoms): 28 s on one H100.", "PBEsol single point of the host alone in the perfect supercell, on a finer mesh, in our DFT code (216 atoms): 21 s on one H100.", "PBEsol single point of the defect in the perfect supercell, on a finer mesh, in our DFT code (216 atoms): 21 s on one H100.", "r²SCAN single point of the defect in the perfect supercell, with a search for lower electronic states, in our DFT code (216 atoms): 42 s on one H100.", "r²SCAN single point of the host alone in the perfect supercell, with a search for lower electronic states, in our DFT code (216 atoms): 1,502 s on 16 vCPUs (AMD EPYC).", "RPBE single point of the defect in the perfect supercell, with a search for lower electronic states, in our DFT code (216 atoms): 26 s on one H100.", "RPBE single point of the host alone in the perfect supercell, with a search for lower electronic states, in our DFT code (216 atoms): 779 s on 16 vCPUs (AMD EPYC)."]}